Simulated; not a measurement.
{"series": "Ordered monolayers: R–COOH → RCOO* + ½ H₂; bare Cu(110); 5.58 molecules per nm²", "what_changes": "the tail", "about": "These values are gathered from the members' own records, and the series may have further members that aren't given here. A pair of members is compared in the methods that have both. The methods disagree on it if two put it in opposite orders, each by more than any stated margin, and it's otherwise too close to tell if one is within that margin. Signs are counted likewise. A percentage is null where the mean size is within the margin. Agreement between methods doesn't show that they're right.", "quantities": [{"quantity": "the energy of the equation, per molecule, in eV", "methods_and_checks": ["Plane-wave PAW DFT in VASP 6.6.1, at 0 K with no vibrations. rev-vdW-DF2 relaxed the structures, and r²SCAN+rVV10, optB88-vdW and BEEF-vdW are single points on those. This slab is thin: in single points with six more planes, two layers bound about 0.05 eV (2 to 5%) more weakly, and their changes of work function were up to 0.1 eV more negative, which is a third of the smaller. These calculations missed our marks against measured monolayers, as their changes of work function are off by 69 to 87%, mostly too negative, and their energies are unchecked. A second, harder search of 55 random layers found a packing over 0.1 eV lower for 3 of them, by up to 0.3 eV (16%). It moved their changes of work function, which depend strongly on the packing, by about 0.14 eV (12%) on average, and by up to 1.6 eV."], "members": [{"member": "R = butyl", "rev-vdW-DF2": -1.36, "r²SCAN+rVV10": -1.67, "optB88-vdW": -1.61, "BEEF-vdW": -0.95}, {"member": "R = octyl", "rev-vdW-DF2": -1.7, "r²SCAN+rVV10": -2.0, "optB88-vdW": -2.09, "BEEF-vdW": -1.19}, {"member": "R = dodecyl", "rev-vdW-DF2": -2.02, "r²SCAN+rVV10": -2.34, "optB88-vdW": -2.55, "BEEF-vdW": -1.41}, {"member": "R = octadecyl", "rev-vdW-DF2": -2.52, "r²SCAN+rVV10": -2.83, "optB88-vdW": -3.27, "BEEF-vdW": -1.81}], "agreement": {"margin": 0.1, "all methods": {"on_each_member's_sign": {"agree": 4, "disagree": 0}, "on_each_pair's_order": {"agree": 6, "disagree": 0}}, "r²SCAN+rVV10 against rev-vdW-DF2": {"on_each_member's_sign": {"agree": 4, "disagree": 0}, "on_each_pair's_order": {"agree": 6, "disagree": 0}, "mean_difference": -0.31, "mean_absolute_difference_as_percent_of_the_mean_size": 16.3, "mean_absolute_difference_in_changes_between_members_as_percent_of_their_mean_size": 1.6}, "optB88-vdW against rev-vdW-DF2": {"on_each_member's_sign": {"agree": 4, "disagree": 0}, "on_each_pair's_order": {"agree": 6, "disagree": 0}, "mean_difference": -0.48, "mean_absolute_difference_as_percent_of_the_mean_size": 25.3, "mean_absolute_difference_in_changes_between_members_as_percent_of_their_mean_size": 43.2}, "BEEF-vdW against rev-vdW-DF2": {"on_each_member's_sign": {"agree": 4, "disagree": 0}, "on_each_pair's_order": {"agree": 6, "disagree": 0}, "mean_difference": 0.56, "mean_absolute_difference_as_percent_of_the_mean_size": 29.5, "mean_absolute_difference_in_changes_between_members_as_percent_of_their_mean_size": 26.3}}}, {"quantity": "the change of work function, in eV", "methods_and_checks": ["Plane-wave PAW DFT in VASP 6.6.1, at 0 K with no vibrations. rev-vdW-DF2 relaxed the structures, and r²SCAN+rVV10, optB88-vdW and BEEF-vdW are single points on those. This slab is thin: in single points with six more planes, two layers bound about 0.05 eV (2 to 5%) more weakly, and their changes of work function were up to 0.1 eV more negative, which is a third of the smaller. These calculations missed our marks against measured monolayers, as their changes of work function are off by 69 to 87%, mostly too negative, and their energies are unchecked. A second, harder search of 55 random layers found a packing over 0.1 eV lower for 3 of them, by up to 0.3 eV (16%). It moved their changes of work function, which depend strongly on the packing, by about 0.14 eV (12%) on average, and by up to 1.6 eV."], "members": [{"member": "R = butyl", "rev-vdW-DF2": -0.19, "r²SCAN+rVV10": -0.11, "optB88-vdW": -0.15, "BEEF-vdW": 0.03}, {"member": "R = octyl", "rev-vdW-DF2": -0.12, "r²SCAN+rVV10": -0.05, "optB88-vdW": -0.08, "BEEF-vdW": 0.1}, {"member": "R = dodecyl", "rev-vdW-DF2": -0.12, "r²SCAN+rVV10": -0.05, "optB88-vdW": -0.08, "BEEF-vdW": 0.1}, {"member": "R = octadecyl", "rev-vdW-DF2": -0.13, "r²SCAN+rVV10": -0.07, "optB88-vdW": -0.12, "BEEF-vdW": 0.08}], "agreement": {"margin": 0.3, "all methods": {"on_each_member's_sign": {"agree": 0, "disagree": 0, "too_close_to_tell": 4}, "on_each_pair's_order": {"agree": 0, "disagree": 0, "too_close_to_tell": 6}}, "r²SCAN+rVV10 against rev-vdW-DF2": {"on_each_member's_sign": {"agree": 0, "disagree": 0, "too_close_to_tell": 4}, "on_each_pair's_order": {"agree": 0, "disagree": 0, "too_close_to_tell": 6}, "mean_difference": 0.07, "mean_absolute_difference_as_percent_of_the_mean_size": null, "mean_absolute_difference_in_changes_between_members_as_percent_of_their_mean_size": null}, "optB88-vdW against rev-vdW-DF2": {"on_each_member's_sign": {"agree": 0, "disagree": 0, "too_close_to_tell": 4}, "on_each_pair's_order": {"agree": 0, "disagree": 0, "too_close_to_tell": 6}, "mean_difference": 0.0325, "mean_absolute_difference_as_percent_of_the_mean_size": null, "mean_absolute_difference_in_changes_between_members_as_percent_of_their_mean_size": null}, "BEEF-vdW against rev-vdW-DF2": {"on_each_member's_sign": {"agree": 0, "disagree": 0, "too_close_to_tell": 4}, "on_each_pair's_order": {"agree": 0, "disagree": 0, "too_close_to_tell": 6}, "mean_difference": 0.217, "mean_absolute_difference_as_percent_of_the_mean_size": null, "mean_absolute_difference_in_changes_between_members_as_percent_of_their_mean_size": null}}}]}